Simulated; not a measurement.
{"material": "Pbcm TlF(100) on Fd-3m C(110)", "family": "junctions of semiconductors and insulators", "design": {"substrate": "C", "film": "TlF", "fit": 1}, "method": "One abrupt interface between two stoichiometric slabs in vacuum, at 0 K, with the film strained to the substrate. Indices are on the axes of each space group's standard setting. Each crystal was relaxed beforehand in r²SCAN+rVV10 in VASP. The learned potential PET-MAD ranked its faces and endings, and with D3 chose the arrangement, and but for magnetic metals and some other magnets set the film's thinning and inner displacements and each slab's far face, which DFT holds as they are. r²SCAN+rVV10 in our DFT code (PAW, 480 eV, dipole correction) relaxed up to 6 Å on each side of the interface, and the same atoms of each slab alone, for up to three pairs of endings. The values are those of the pair with the highest work of separation less the cost of its two cuts, which is the potential's less what the bare slabs gain in DFT. A bare slab of diamond, Si, Ge or SiC is then run again, as a single point, from alternating spins on its atoms that lack a fourth neighbour. If that lowers it by over 0.02 J/m², the joined cell is run from the same start. A cell that spin lowers by over 0.005 J/m², and leaves with a force of over 0.3 eV/Å, is relaxed again with it, and each cell's lowest state counts. That is done for the first pair of endings, and for any other that trails it by less than the first's bare slabs gain plus 0.15 J/m², and their ranking then counts each joined cell's gain too. Band edges are those of the unstrained bulk crystals in HSE06, plus any spin–orbit shift, lined up by the atoms' potentials in each slab's middle, and followed to the interface along any field there. The spin–orbit shifts of TlF are HSE06's own, on that build. They're how far the whole zone's edges move, against the mean potential, when the coupling is turned on.", "check_against_measurements": {"summary": "The valence offsets were compared with published measurements on 103 pairs, whatever face was measured, and the conduction offsets on 40, many of them derived from measured gaps. They were 0.91 and 0.93 eV off (root mean square). Half of the valence offsets were within 0.38 eV, but 19 missed by over 1 eV, and the worst by 3.9 eV. Sorted afterwards, those with a face that is said to be made neutral by a partly filled plane, or with a warning of a field, did no better than predicting no change, and those with a gap of over 6 eV were about 1.2 eV off. The work and the dipole are unchecked. About a fifth of the library was added after this comparison: most of its magnets, ordered alloys and semimetals, every crystal of over 24 atoms, and those with Pr, Nd or a noble gas.", "properties": {"valence offset": {"bar": "missed, with a mean error in a change of 0.92 eV, against a bar of 0.35 and 1.76 for predicting no change", "least_change_taken_as_resolved": "0.95 eV"}, "conduction offset": {"bar": "missed, with a mean error in a change of 0.70 eV, against a bar of 0.35 and 1.42 for predicting no change", "least_change_taken_as_resolved": "0.95 eV"}}}, "known_limit": "Our DFT code often warns that a k-mesh, which is shifted off Γ, lacks the crystal's symmetry. For 107 bulk crystals with that warning, the HSE06 gaps were within 0.1 eV of VASP's. Its effect on the slabs is untested.", "warnings": ["Nothing tests how far the two crystals would react in time, or whether this interface could be grown. Other faces, endings or oxygen contents can give very different values."], "caution": "Some of these results are doubtful; see the notes after them.", "substrate": {"formula": "C", "space_group": "Fd-3m", "lattice_lengths_A": [3.559, 3.559, 3.559], "face": "(110)", "cells_in_the_ending": 1, "outer_planes_before_relaxing": "C₂, C₂ at 1.3 Å, C₂ at 2.5 Å", "hse06_gap_eV": 5.3, "r2scan_rvv10_gap_without_spin_orbit_coupling_eV": 4.34, "spin_orbit_coupling_included": false, "bare_ionisation_energy_eV": 6.66, "bare_electron_affinity_eV": 1.35}, "film": {"formula": "TlF", "space_group": "Pbcm", "lattice_lengths_A": [6.046, 5.356, 5.044], "face": "(100)", "cells_in_the_ending": 1, "outer_planes_before_relaxing": "Tl₂, F₂ at 0.8 Å, F₂ at 2.4 Å", "on_the_relaxed_bare_face": "each element's outermost atom lies at a depth of 0.0 Å for Tl and 0.8 Å for F", "note": "The lattice lengths are the unstrained crystal's, and the bare levels the strained film's.", "hse06_gap_eV": 3.43, "r2scan_rvv10_gap_without_spin_orbit_coupling_eV": 3.12, "spin_orbit_coupling_included": true, "bare_ionisation_energy_eV": 6.14, "bare_electron_affinity_eV": 2.71}, "fit": "2 cells of TlF(100) on 6 of C(110), with [001] along [1-10], in 53.7 Å² and 192 atoms; the film is strained by −0.2% and −0.3% in the plane and +0.6% along its normal", "values": {"valence_offset_eV": 0.49, "conduction_offset_eV": -1.38, "work_of_separation_J_per_m2": 0.3, "shortest_distance_across_A": 3.33, "interface_dipole_eV": -0.02, "alignment": "straddling (type I), with the lower conduction edge in TlF and the higher valence edge in TlF"}, "standard_errors": {}, "definitions": {"valence_offset_eV": "The film's valence edge less the substrate's.", "conduction_offset_eV": "The film's conduction edge less the substrate's.", "work_of_separation_J_per_m2": "The energy to part the interface into two relaxed slabs, with the film still strained.", "shortest_distance_across_A": "The shortest distance between an atom of the substrate and one of the film.", "interface_dipole_eV": "How far joining raises the film's levels against the substrate's, from where a common vacuum level puts them."}, "search": ["the learned potential PET-MAD, with D3's dispersion, relaxed 32 placings, and has a work of separation of 0.41 J/m² for this one", "C ends, before relaxing and in one cell of its face, in C₂, C₂ at 1.3 Å, C₂ at 2.5 Å", "TlF ends, before relaxing and in one cell of its face, in Tl₂, F₂ at 0.8 Å, F₂ at 2.4 Å", "the far face of C, away from the interface, is capped with hydrogen, which the count of atoms includes"], "other_endings": [], "bonding": "shortest distance across 3.33 Å (Tl–C, the film's atom first); contacts within 1.17 times their covalent radii and 0.7 Å of both atoms' shortest: none", "structure": {"cell_A": [[5.033, 0.0, 0.0], [0.0, 10.676, 0.0], [0.0, 0.0, 44.8]], "symbols": "C C C C C C C C C C C C C C C C C C C C C C H H C C C C C C C C C C C C C C C C C C C C C C H H C C C C C C C C C C C C C C C C C C C C C C H H C C C C C C C C C C C C C C C C C C C C C C H H C C C C C C C C C C C C C C C C C C C C C C H H C C C C C C C C C C C C C C C C C C C C C C H H Tl Tl F F F F Tl Tl Tl Tl F F F F Tl Tl Tl Tl F F F F Tl Tl Tl Tl F F F F Tl Tl Tl Tl F F F F Tl Tl Tl Tl F F F F Tl Tl", "substrate_atoms": 144, "positions_from_the_learned_potential_A": [[1.26, 2.65, 7.5], [5.03, 1.8, 7.5], [5.03, 0.89, 8.73], [1.26, 0.0, 8.73], [1.26, 2.67, 9.99], [0.0, 1.78, 9.99], [0.0, 0.89, 11.24], [1.26, 0.0, 11.24], [1.26, 2.67, 12.5], [0.0, 1.78, 12.5], [0.0, 0.89, 13.76], [1.26, 0.0, 13.76], [1.26, 2.67, 15.02], [0.0, 1.78, 15.02], [0.0, 0.89, 16.28], [1.26, 0.0, 16.28], [1.26, 2.67, 17.53], [5.03, 1.78, 17.53], [5.03, 0.86, 18.82], [1.25, 0.03, 18.82], [1.26, 2.56, 19.9], [0.0, 1.89, 19.89], [1.26, 3.25, 6.59], [5.03, 1.2, 6.59], [1.26, 6.21, 7.5], [5.03, 5.36, 7.5], [5.03, 4.44, 8.73], [1.26, 3.56, 8.73], [1.26, 6.23, 9.99], [0.0, 5.34, 9.99], [0.0, 4.45, 11.24], [1.26, 3.56, 11.24], [1.26, 6.23, 12.5], [0.0, 5.34, 12.5], [0.0, 4.45, 13.76], [1.26, 3.56, 13.76], [1.26, 6.23, 15.02], [0.0, 5.34, 15.02], [0.0, 4.45, 16.28], [1.26, 3.56, 16.28], [1.26, 6.23, 17.53], [5.03, 5.34, 17.53], [5.03, 4.42, 18.82], [1.26, 3.59, 18.82], [1.26, 6.11, 19.88], [5.03, 5.45, 19.9], [1.26, 6.81, 6.59], [5.03, 4.76, 6.59], [1.26, 9.77, 7.5], [5.03, 8.91, 7.5], [5.03, 8.0, 8.73], [1.26, 7.12, 8.73], [1.26, 9.79, 9.99], [0.0, 8.9, 9.99], [0.0, 8.01, 11.24], [1.26, 7.12, 11.24], [1.26, 9.79, 12.5], [0.0, 8.9, 12.5], [0.0, 8.01, 13.76], [1.26, 7.12, 13.76], [1.26, 9.79, 15.02], [0.0, 8.9, 15.02], [0.0, 8.01, 16.28], [1.26, 7.12, 16.28], [1.26, 9.78, 17.53], [5.03, 8.9, 17.53], [5.03, 7.98, 18.82], [1.26, 7.15, 18.82], [1.26, 9.67, 19.9], [5.03, 9.0, 19.91], [1.26, 10.37, 6.59], [5.03, 8.31, 6.59], [3.77, 2.65, 7.5], [2.52, 1.8, 7.5], [2.52, 0.89, 8.73], [3.77, 0.0, 8.73], [3.77, 2.67, 9.99], [2.52, 1.78, 9.99], [2.52, 0.89, 11.24], [3.77, 0.0, 11.24], [3.77, 2.67, 12.5], [2.52, 1.78, 12.5], [2.52, 0.89, 13.76], [3.77, 0.0, 13.76], [3.77, 2.67, 15.02], [2.52, 1.78, 15.02], [2.52, 0.89, 16.28], [3.77, 0.0, 16.28], [3.77, 2.67, 17.53], [2.51, 1.78, 17.53], [2.52, 0.86, 18.82], [3.77, 0.03, 18.82], [3.77, 2.56, 19.9], [2.51, 1.89, 19.89], [3.77, 3.25, 6.59], [2.52, 1.2, 6.59], [3.77, 6.21, 7.5], [2.52, 5.36, 7.5], [2.52, 4.44, 8.73], [3.77, 3.56, 8.73], [3.77, 6.23, 9.99], [2.52, 5.34, 9.99], [2.52, 4.45, 11.24], [3.77, 3.56, 11.24], [3.77, 6.23, 12.5], [2.52, 5.34, 12.5], [2.52, 4.45, 13.76], [3.77, 3.56, 13.76], [3.77, 6.23, 15.02], [2.52, 5.34, 15.02], [2.52, 4.45, 16.28], [3.77, 3.56, 16.28], [3.77, 6.22, 17.53], [2.51, 5.34, 17.53], [2.52, 4.42, 18.82], [3.77, 3.59, 18.82], [3.77, 6.11, 19.9], [2.51, 5.45, 19.9], [3.77, 6.81, 6.59], [2.52, 4.76, 6.59], [3.77, 9.77, 7.5], [2.52, 8.91, 7.5], [2.52, 8.0, 8.73], [3.77, 7.12, 8.73], [3.77, 9.79, 9.99], [2.52, 8.9, 9.99], [2.52, 8.01, 11.24], [3.77, 7.12, 11.24], [3.77, 9.79, 12.5], [2.52, 8.9, 12.5], [2.52, 8.01, 13.76], [3.77, 7.12, 13.76], [3.77, 9.79, 15.02], [2.52, 8.9, 15.02], [2.52, 8.01, 16.28], [3.77, 7.12, 16.28], [3.77, 9.79, 17.53], [2.51, 8.9, 17.53], [2.51, 7.98, 18.82], [3.77, 7.15, 18.82], [3.77, 9.68, 19.89], [2.52, 9.0, 19.91], [3.77, 10.37, 6.59], [2.52, 8.31, 6.59], [1.29, 2.46, 38.21], [3.82, 5.01, 38.2], [1.3, 0.06, 37.44], [3.81, 2.08, 37.44], [3.79, 4.74, 35.78], [1.27, 2.72, 35.78], [3.79, 2.33, 35.02], [1.27, 10.46, 35.02], [1.28, 2.46, 32.1], [3.8, 4.99, 32.1], [1.28, 0.06, 31.34], [3.8, 2.05, 31.34], [3.8, 4.72, 29.68], [1.28, 2.73, 29.67], [3.8, 2.32, 28.92], [1.28, 10.47, 28.91], [1.28, 2.45, 26.1], [3.8, 5.02, 26.04], [1.28, 0.08, 25.31], [3.8, 2.04, 25.47], [3.8, 4.77, 23.66], [1.28, 2.68, 23.71], [3.8, 2.31, 22.97], [1.28, 10.54, 22.77], [1.29, 7.8, 38.21], [3.82, 10.35, 38.2], [1.3, 5.4, 37.44], [3.81, 7.42, 37.44], [3.79, 10.07, 35.78], [1.27, 8.06, 35.78], [3.79, 7.66, 35.02], [1.27, 5.12, 35.02], [1.28, 7.8, 32.1], [3.8, 10.33, 32.1], [1.28, 5.4, 31.34], [3.8, 7.39, 31.34], [3.8, 10.06, 29.68], [1.28, 8.07, 29.67], [3.8, 7.66, 28.92], [1.28, 5.13, 28.91], [1.28, 7.84, 25.9], [3.8, 10.26, 25.95], [1.28, 5.39, 25.39], [3.8, 7.37, 25.24], [3.81, 10.04, 23.55], [1.29, 8.08, 23.5], [3.8, 7.62, 22.71], [1.28, 5.08, 22.9]], "relaxed_positions_A": [[1.26, 2.65, 7.5], [5.03, 1.8, 7.5], [5.03, 0.89, 8.73], [1.26, 0.0, 8.73], [1.26, 2.67, 9.99], [0.0, 1.78, 9.99], [0.0, 0.89, 11.24], [1.26, 0.0, 11.24], [1.26, 2.67, 12.5], [0.0, 1.78, 12.5], [0.0, 0.89, 13.76], [1.26, 0.0, 13.76], [1.26, 2.67, 15.02], [0.0, 1.78, 15.02], [0.0, 0.89, 16.28], [1.26, 0.0, 16.28], [1.26, 2.67, 17.53], [5.03, 1.78, 17.53], [5.03, 0.87, 18.82], [1.25, 0.03, 18.82], [1.26, 2.58, 19.93], [-0.0, 1.87, 19.92], [1.26, 3.25, 6.59], [5.03, 1.2, 6.59], [1.26, 6.21, 7.5], [5.03, 5.36, 7.5], [5.03, 4.44, 8.73], [1.26, 3.56, 8.73], [1.26, 6.23, 9.99], [0.0, 5.34, 9.99], [0.0, 4.45, 11.24], [1.26, 3.56, 11.24], [1.26, 6.23, 12.5], [0.0, 5.34, 12.5], [0.0, 4.45, 13.76], [1.26, 3.56, 13.76], [1.26, 6.23, 15.02], [0.0, 5.34, 15.02], [0.0, 4.45, 16.28], [1.26, 3.56, 16.28], [1.26, 6.22, 17.53], [5.03, 5.34, 17.53], [5.03, 4.43, 18.82], [1.26, 3.59, 18.82], [1.26, 6.14, 19.92], [5.04, 5.43, 19.93], [1.26, 6.81, 6.59], [5.03, 4.76, 6.59], [1.26, 9.77, 7.5], [5.03, 8.91, 7.5], [5.03, 8.0, 8.73], [1.26, 7.12, 8.73], [1.26, 9.79, 9.99], [0.0, 8.9, 9.99], [0.0, 8.01, 11.24], [1.26, 7.12, 11.24], [1.26, 9.79, 12.5], [0.0, 8.9, 12.5], [0.0, 8.01, 13.76], [1.26, 7.12, 13.76], [1.26, 9.79, 15.02], [0.0, 8.9, 15.02], [0.0, 8.01, 16.28], [1.26, 7.12, 16.28], [1.26, 9.79, 17.53], [5.04, 8.9, 17.53], [5.04, 7.99, 18.82], [1.26, 7.15, 18.81], [1.26, 9.69, 19.93], [5.04, 8.99, 19.93], [1.26, 10.37, 6.59], [5.03, 8.31, 6.59], [3.77, 2.65, 7.5], [2.52, 1.8, 7.5], [2.52, 0.89, 8.73], [3.77, 0.0, 8.73], [3.77, 2.67, 9.99], [2.52, 1.78, 9.99], [2.52, 0.89, 11.24], [3.77, 0.0, 11.24], [3.77, 2.67, 12.5], [2.52, 1.78, 12.5], [2.52, 0.89, 13.76], [3.77, 0.0, 13.76], [3.77, 2.67, 15.02], [2.52, 1.78, 15.02], [2.52, 0.89, 16.28], [3.77, 0.0, 16.28], [3.77, 2.67, 17.53], [2.51, 1.78, 17.53], [2.51, 0.87, 18.82], [3.77, 0.03, 18.82], [3.77, 2.58, 19.92], [2.51, 1.87, 19.93], [3.77, 3.25, 6.59], [2.52, 1.2, 6.59], [3.77, 6.21, 7.5], [2.52, 5.36, 7.5], [2.52, 4.44, 8.73], [3.77, 3.56, 8.73], [3.77, 6.23, 9.99], [2.52, 5.34, 9.99], [2.52, 4.45, 11.24], [3.77, 3.56, 11.24], [3.77, 6.23, 12.5], [2.52, 5.34, 12.5], [2.52, 4.45, 13.76], [3.77, 3.56, 13.76], [3.77, 6.23, 15.02], [2.52, 5.34, 15.02], [2.52, 4.45, 16.28], [3.77, 3.56, 16.28], [3.78, 6.23, 17.54], [2.52, 5.34, 17.53], [2.52, 4.43, 18.82], [3.78, 3.59, 18.81], [3.78, 6.13, 19.93], [2.52, 5.43, 19.93], [3.77, 6.81, 6.59], [2.52, 4.76, 6.59], [3.77, 9.77, 7.5], [2.52, 8.91, 7.5], [2.52, 8.0, 8.73], [3.77, 7.12, 8.73], [3.77, 9.79, 9.99], [2.52, 8.9, 9.99], [2.52, 8.01, 11.24], [3.77, 7.12, 11.24], [3.77, 9.79, 12.5], [2.52, 8.9, 12.5], [2.52, 8.01, 13.76], [3.77, 7.12, 13.76], [3.77, 9.79, 15.02], [2.52, 8.9, 15.02], [2.52, 8.01, 16.28], [3.77, 7.12, 16.28], [3.78, 9.78, 17.53], [2.52, 8.9, 17.53], [2.52, 7.98, 18.82], [3.78, 7.15, 18.82], [3.78, 9.7, 19.93], [2.52, 8.99, 19.92], [3.77, 10.37, 6.59], [2.52, 8.31, 6.59], [1.29, 2.44, 38.54], [3.81, 4.99, 38.54], [1.3, 0.04, 37.77], [3.81, 2.06, 37.77], [3.79, 4.71, 36.11], [1.27, 2.7, 36.11], [3.79, 2.3, 35.35], [1.27, 10.44, 35.35], [1.28, 2.44, 32.44], [3.8, 4.97, 32.43], [1.28, 0.04, 31.67], [3.8, 2.03, 31.68], [3.8, 4.7, 30.01], [1.28, 2.71, 30.01], [3.8, 2.3, 29.25], [1.28, 10.45, 29.25], [1.28, 2.43, 26.44], [3.8, 5.0, 26.39], [1.28, 0.06, 25.58], [3.8, 2.03, 25.7], [3.8, 4.72, 23.98], [1.28, 2.69, 24.02], [3.8, 2.29, 23.29], [1.28, 10.5, 23.16], [1.29, 7.78, 38.54], [3.81, 10.33, 38.54], [1.3, 5.38, 37.77], [3.81, 7.4, 37.77], [3.79, 10.05, 36.11], [1.27, 8.03, 36.11], [3.79, 7.64, 35.35], [1.27, 5.1, 35.35], [1.28, 7.78, 32.44], [3.8, 10.31, 32.43], [1.28, 5.38, 31.67], [3.8, 7.37, 31.68], [3.8, 10.04, 30.01], [1.28, 8.05, 30.01], [3.8, 7.64, 29.25], [1.28, 5.11, 29.25], [1.28, 7.8, 26.27], [3.8, 10.28, 26.33], [1.28, 5.38, 25.63], [3.8, 7.36, 25.52], [3.8, 10.01, 23.9], [1.28, 8.07, 23.85], [3.8, 7.63, 23.1], [1.28, 5.07, 23.23]], "largest_force_eV_per_A": 0.242}, "spins_of_the_dangling_bonds": ["from a start with alternating spins, and in our DFT code's spheres, the 12 atoms with dangling bonds on C's joining face keep 0.26 µB, of both signs, when it's bare, and 0.25 to 0.26 µB, of both signs, in the joined cell", "spin on the dangling bonds of its joining face lowers C's bare slab by 0.30 J/m², once it's relaxed again", "starting the dangling bonds with spin lowers the joined cell by 0.29 J/m², once it's relaxed again"], "notes_on_the_results": {"warnings": ["Alone, the slab of C has states deep in its gap, as a face that isn't fully reconstructed does. Its bare levels, the dipole and the work may therefore be far from a real surface's, and so may the line-up where the crystals hardly bond.", "The dangling bonds' spins were started only in the collinear ways that the method names, on structures that were found without them. r²SCAN often favours magnetism too much, and the real face may have none.", "The comparison with measurements had no search of the whole zone, and took every spin–orbit shift from r²SCAN, so it doesn't test how the edges of TlF are found here."]}, "run_times": ["structure search with the learned potential PET-MAD and D3 (192 atoms): 516 s on 16 vCPUs (Intel Xeon).", "r²SCAN+rVV10 potentials and edges of a bulk crystal in our DFT code, 2 runs (2 to 8 atoms): 4 to 7 s each on 16 vCPUs (AMD EPYC).", "HSE06 band edges of a bulk crystal in our DFT code, 2 runs (2 to 8 atoms): 4 to 8 s each on 16 vCPUs (AMD EPYC).", "r²SCAN+rVV10 relaxation of a slab in our DFT code, 3 runs (48 to 192 atoms): 82 to 1,367 s each on 16 vCPUs (Intel Xeon).", "r²SCAN+rVV10 single point of a slab in our DFT code, 3 runs (48 to 192 atoms): 26 to 102 s each on 16 vCPUs (Intel Xeon).", "r²SCAN+rVV10 single point of a slab, from further starts of its spins, in our DFT code, 4 runs (144 to 192 atoms): 56 to 258 s each on 16 vCPUs (Intel Xeon).", "r²SCAN+rVV10 relaxation of a slab, from further starts of its spins, in our DFT code, 2 runs (144 to 192 atoms): 779 to 3,019 s each on 16 vCPUs (Intel Xeon).", "HSE06 band edges of C, at listed points and over the zone, in our DFT code (2 atoms): 6 s on 16 vCPUs (AMD EPYC).", "HSE06 band edges of TlF, at listed points and over the zone, in our DFT code (8 atoms): 10 s on 16 vCPUs (AMD EPYC).", "HSE06 band edges of TlF over the zone, without and with spin–orbit coupling, each started from r²SCAN, in our DFT code (8 atoms): 56 s on 16 vCPUs (Intel Xeon)."]}